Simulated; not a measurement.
{"film": "amorphous Ga–Zn oxide (Ga:Zn = 5:1)", "defect": "one F in place of an O", "series": "F atoms in place of O in amorphous Ga–Zn oxide (Ga:Zn = 5:1), from site to site", "method": "Plane-wave PAW DFT in our DFT code, at the one k-point (¼, ¼, ¼) and at the film's own fixed lattice. r²SCAN found the structures, with the middle of a smooth cutoff at 330 eV in the searches and then at 540 eV. HSE06, DD-PBE0 and HISS are single points at those structures, at 510 eV. DD-PBE0 has 1/ε∞ = 0.309 of exact exchange, by the film's calculated ε∞, and HISS is a double range-separated hybrid. An even number of electrons was relaxed without spin, and then tested for a lower magnetic state in r²SCAN, but not in the hybrids. \"HSE06, relaxed\" is no single point, but has each structure converged again in HSE06. At each charge DFT relaxed starting structures about the site. Where a first round of those gave a form of the wanted sort, with an even number of electrons, a learned potential proposed more. The lowest form of that sort was taken, which needn't be the lowest in the cell. Where hops were searched, it then settled, step by step, into any lower minimum that it reaches with its charge kept, either over less than 0.2 eV or, if that minimum is no hop away, by a way no higher than its lowest hop. The film wasn't annealed about it. At +1 it's the ion F⁻ at the chosen O's site, or within 2.5 Å of it. At −1, r²SCAN searched for a form that traps two further electrons on metals, of which one lies within 4.2 Å of that site or of the ion. Where there is none, or the level (+1/−1) lies over the conduction edge, it's a shallow donor as far as this search shows, and any such trap is at most metastable. Its starts had the ion at or beside its site, so that form and level are for an ion that has had no time to diffuse away. Parting into a neutral vacancy and a distant ion is often lower, and is estimated apart, where both were calculated. That adds the vacancy's formation energy to that of the added ion that is its cell's lowest in r²SCAN, with no interaction or barrier. Charge 0 wasn't searched, since all three traps of one electron that we tested gave it to the band in a larger cell. A hop moves the defect by over 1.5 Å, or changes which anions are bonded to each other. It keeps its charge all the way, and in r²SCAN has a barrier back of at least 0.15 eV. Ways on which the charge leaves for a band weren't aimed at, and don't count. A move of under 2.5 Å counts only if the ion both loses a metal and gains one. Changing places with an O was hardly searched. A hop may only cross the void that it's in, and leaving that can take several times as much, so the lowest doesn't show how mobile it is. Its hops were aimed at places between the film's atoms. Most leave its own site vacant, though an O may move in. Those by way of a second vacancy, which may be far lower, weren't searched. A hop's barrier is r²SCAN's highest saddle over the start, with no zero-point energy or correction for images. Where it has several, those within 0.1 eV of that one were tested too, and some lower ones, as where its prefactor is large. Its rate adds the waiting time over any of them that lengthens the wait by a quarter or more in some method. An untested one may still be the slowest. A rate is along that one way, and counts no time in any minimum but the start. A hop's end may fall further. A single hop may be undone, so these aren't the activation energies of diffusion. Climbing-image nudged elastic bands (NEBs) ran towards the likeliest neighbouring minima. A saddle was sought at each hump, and any that converged was relaxed down both sides, until saddles, or NEBs with no hump, joined the two ends, or a few rounds had run. The lowest hops found are given, with each sort of end in turn. Rates are from harmonic transition-state theory with quantum modes and no thermal expansion, times Skodje and Truhlar's tunnelling factor for a parabolic barrier. A prefactor is one saddle's rate divided by exp(−barrier/kT), so it includes the zero-point energy, which the barrier leaves out. Every method's rate has r²SCAN's prefactor, in which any other mode within 15 cm⁻¹ of zero counts as 15. The modes are the whole cell's, at the lower cutoff. Structures and charges are r²SCAN's. A way that was still unjoined after a few rounds of NEBs was dropped, unless those put it under every joined hop, in which case more were run. In, Ga and Zn count as bonded to O, F or N within 2.65, 2.35 and 2.5 Å, and to Cl within 0.35 more. Two anions are bonded within 2.1 Å, or 2.3 with Cl. A metal's count of O leaves out an added O₂. Its bond to O is broken or made if it passes that length by 0.15 Å on both sides.", "film's_making": "The film is modelled by 8 cubic, periodic and stoichiometric cells of 174 atoms, with no surface and no hydrogen of their own. A learned potential cooled each from a melt, at 10 K/ps from 1,900 to 700 K, at no pressure. r²SCAN relaxed the cells to zero pressure, though a cube keeps a shear stress of about 1 GPa, and aged them: it put a vacancy (neutral, and +2) or a proton at each O, or a hydride beside each metal atom, relaxed, undid that and relaxed again, and kept any form that was over 0.04 eV lower with no O–O or metal–metal bond. A wider search can still find lower ones. A sputtered or ALD film isn't made so, and its structure may differ.", "known_errors": "At 14 sites of seven such defects in two compositions, r²SCAN's search was repeated with about twice the starts and paths. Two, of F and Cl in an O's place, found lower starts and hadn't ended. Of the others' 14 lowest barriers, eight stayed within 0.05 eV, and six fell, by 3 to 23%, so a lower hop is often missed. Converged again in cells four times as large, in r²SCAN at the lower cutoff, 13 barriers moved by 0.06 eV (root mean square; 4% of their mean), and one of them by about 20%. Another, which moves 26 atoms, didn't converge there. At the same structures, 94 r²SCAN barriers, none of them O₂'s, differed in VASP by 0.05 eV (root mean square; 4% of their mean), and the oxide ion's by 9%. Against the RPA at the same structures, 131 barriers of F, Cl, N₂ and the oxide ion differed by 8% in r²SCAN, 4% in HSE06, 5% in DD-PBE0 and 14% in HISS (root mean squares, over their mean of 1.3 eV). These defects' prefactors weren't tested, and nor was the harmonic approximation.", "lab_check": "We know of no measured barrier or rate that is surely this defect's, so these values are unchecked.", "cell": {"atoms": "Ga60 Zn12 O102", "side_Å": 12.83, "film's_density_g/cm³": 5.2}, "site": "cell 5, site 72 (Ga3), an O that was chosen at random, apart from its cell's others", "charges": [{"charge": "+1", "start": {"it_is": "a fluoride ion", "its_anions": [{"atom": "F", "its_metals_(and_how_many_O_each_has)": "Ga at 1.85 Å (3 O), Ga at 2.04 Å (4 O)", "Bader_charge_e": -0.76}]}, "search": "18 relaxations at neighbouring places, 14 NEBs and 12 saddles, some of which may be the same", "hops": [{"hop": "F moves to another place", "its_move_Å": 3.7, "its_metals": {"kept": "Ga", "lost": "Ga", "gained": "Ga"}, "from_its_site_at_the_start_and_the_end_Å": [0.2, 3.6], "an_O_ends_within_1_Å_of_where_it_was": false, "saddles_on_the_way": 1, "film's_change": {"furthest_move": "F by 3.70 Å", "move_over_0.5_Å": "1 F, 1 Ga and 1 O", "bonds_broken": "2 Ga–O", "bonds_made": "2 Ga–O"}, "saddle": {"its_unstable_mode_moves_most": "F", "its_anions": [{"atom": "F", "its_metals_(and_how_many_O_each_has)": "Ga at 1.79 Å (3 O)", "Bader_charge_e": -0.77}], "atoms_within_3.5_Å_of_the_moving_F_xyz": "F 0.00 0.00 0.00; Ga 1.31 1.03 -0.65; O -0.09 1.00 -2.18; Ga -1.51 -0.57 1.78; O 0.29 -0.77 2.31; O -2.15 -1.39 0.27; O 2.20 1.18 0.97; Zn -0.80 -2.66 -0.18; Ga 1.23 0.78 2.51; O 1.07 -2.70 0.14; Ga -0.70 -0.61 -2.96; O -2.32 1.06 1.83; O -1.07 -2.25 -2.17; Ga 1.41 -2.29 1.98; O 2.61 1.40 -1.83", "imaginary_wavenumber_cm⁻¹": 111}, "end": {"it_is": "a fluoride ion", "its_anions": [{"atom": "F", "its_metals_(and_how_many_O_each_has)": "Ga at 1.89 Å (3 O), Ga at 2.05 Å (4 O)", "Bader_charge_e": -0.78}]}, "end_over_the_start_eV": {"r²SCAN": 1.16, "HSE06": 1.29, "DD-PBE0": 1.4, "HISS": 1.62, "HSE06, relaxed": 1.29}, "barrier_eV": {"r²SCAN": 1.95, "HSE06": 2.05, "DD-PBE0": 2.14, "HISS": 2.31, "HSE06, relaxed": 2.05}, "barrier's_range_across_methods": {"eV": 0.37, "percent_of_their_mean": 17}, "zero-point_change_eV": -0.07, "rates": {"100 °C": {"prefactor_THz": 89.0, "log10_of_the_rate_per_second": {"r²SCAN": -12.4, "HSE06": -13.7, "DD-PBE0": -15.0, "HISS": -17.3, "HSE06, relaxed": -13.7}, "range_in_decades": 5.0}, "250 °C": {"prefactor_THz": 65.0, "log10_of_the_rate_per_second": {"r²SCAN": -4.9, "HSE06": -5.9, "DD-PBE0": -6.8, "HISS": -8.5, "HSE06, relaxed": -5.9}, "range_in_decades": 3.5}, "400 °C": {"prefactor_THz": 56.0, "log10_of_the_rate_per_second": {"r²SCAN": -0.8, "HSE06": -1.6, "DD-PBE0": -2.3, "HISS": -3.6, "HSE06, relaxed": -1.6}, "range_in_decades": 2.7}}}], "barriers_of_the_other_hops_that_were_found,_in_r²SCAN_at_the_lower_cutoff_eV": [2.53, 2.95, 2.97], "notes": ["r²SCAN's search also met a minimum 0.68 eV under the start, with the defect 2.8 Å away and 3 of the atoms moved by over 0.5 Å."]}], "note_on_the_runs": "A run of rough relaxations has up to four, with the time of all and the steps of the longest.", "run_times": ["rough r²SCAN relaxations of a search, in our DFT code, 5 runs (174 atoms): 363 to 922 s each on 4 vCPUs (AMD EPYC, Intel Xeon).", "rough r²SCAN bands, with their saddles and descents, in our DFT code, 14 runs (174 atoms): 232 to 3,885 s each on 4 vCPUs (AMD EPYC, Intel Xeon).", "r²SCAN saddle search and single point, in our DFT code (174 atoms): 290 s on 8 vCPUs (AMD EPYC 9755).", "single points in HSE06, DD-PBE0, HISS, with the search for lower states, in our DFT code, 2 runs (174 atoms): 39 s each on one H100.", "HSE06 saddle search and single point, in our DFT code (174 atoms): 32 s on one H100.", "r²SCAN relaxation and single point, in our DFT code (174 atoms): 228 s on 8 vCPUs (AMD EPYC 9755).", "HSE06 relaxation and single point, in our DFT code (174 atoms): 26 s on one H100.", "the whole cell's rough r²SCAN force constants, by finite differences, in our DFT code, 2 runs (174 atoms): 220 to 228 s each on one H100."]}